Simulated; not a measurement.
{"material": "P6₃/mmc WS₂(0001) on C2/c SrAl₄O₇(110)", "family": "junctions of semiconductors and insulators", "design": {"substrate": "SrAl4O7", "film": "WS2", "fit": 1}, "method": "One abrupt interface between two stoichiometric slabs in vacuum, at 0 K, with the film strained to the substrate. Indices are on the axes of each space group's standard setting. Each crystal was relaxed beforehand in r²SCAN+rVV10 in VASP. The learned potential PET-MAD ranked its faces and endings, and with D3 chose the arrangement, and but for magnetic metals and some other magnets set the film's thinning and inner displacements and each slab's far face, which DFT holds as they are. r²SCAN+rVV10 in our DFT code (PAW, 480 eV, dipole correction) relaxed up to 6 Å on each side of the interface, and the same atoms of each slab alone, for up to three pairs of endings. The values are those of the pair with the highest work of separation less the cost of its two cuts, which is the potential's less what the bare slabs gain in DFT. Band edges are those of the unstrained bulk crystals in HSE06, plus any spin–orbit shift from r²SCAN in VASP, lined up by the atoms' potentials in each slab's middle, and followed to the interface along any field there.", "check_against_measurements": {"summary": "The valence offsets were compared with published measurements on 103 pairs, whatever face was measured, and the conduction offsets on 40, many of them derived from measured gaps. They were 0.91 and 0.93 eV off (root mean square). Half of the valence offsets were within 0.38 eV, but 19 missed by over 1 eV, and the worst by 3.9 eV. Sorted afterwards, those with a face that is said to be made neutral by a partly filled plane, or with a warning of a field, did no better than predicting no change, and those with a gap of over 6 eV were about 1.2 eV off. The work and the dipole are unchecked. About a fifth of the library was added after this comparison: most of its magnets, ordered alloys and semimetals, every crystal of over 24 atoms, and those with Pr, Nd or a noble gas.", "properties": {"valence offset": {"bar": "missed, with a mean error in a change of 0.92 eV, against a bar of 0.35 and 1.76 for predicting no change", "least_change_taken_as_resolved": "0.95 eV"}, "conduction offset": {"bar": "missed, with a mean error in a change of 0.70 eV, against a bar of 0.35 and 1.42 for predicting no change", "least_change_taken_as_resolved": "0.95 eV"}}}, "warnings": ["Nothing tests how far the two crystals would react in time, or whether this interface could be grown. Other faces, endings or oxygen contents can give very different values."], "caution": "Some of these results are doubtful; see the notes after them.", "substrate": {"formula": "SrAl4O7", "space_group": "C2/c", "lattice_lengths_A": [13.008, 9.011, 5.534], "face": "(110)", "cells_in_the_ending": 1, "outer_planes_before_relaxing": "AlO, O₂ at 0.5 Å, Sr at 0.8 Å, AlO at 1.3 Å", "on_the_relaxed_bare_face": "each element's outermost atom lies at a depth of 0.0 Å for O, 0.5 Å for Al and 0.8 Å for Sr", "hse06_gap_eV": 5.59, "r2scan_rvv10_gap_without_spin_orbit_coupling_eV": 4.42, "spin_orbit_coupling_included": true, "bare_ionisation_energy_eV": 6.87, "bare_electron_affinity_eV": 1.28}, "film": {"formula": "WS2", "space_group": "P6_3/mmc", "lattice_lengths_A": [3.167, 3.167, 12.419], "face": "(0001)", "cells_in_the_ending": 1, "outer_planes_before_relaxing": "S, W at 1.6 Å", "on_the_relaxed_bare_face": "each element's outermost atom lies at a depth of 0.0 Å for S and 1.6 Å for W", "note": "The lattice lengths are the unstrained crystal's, and the bare levels the strained film's.", "hse06_gap_eV": 1.5, "r2scan_rvv10_gap_without_spin_orbit_coupling_eV": 1.11, "spin_orbit_coupling_included": true, "bare_ionisation_energy_eV": 5.39, "bare_electron_affinity_eV": 3.89}, "fit": "10 cells of WS₂(0001) on 2 of SrAl₄O₇(110), with [5-4-10] along [1-12], in 85.3 Å² and 264 atoms; the film is strained by +2.2% and −3.9% in the plane and +1.2% along its normal", "values": {"valence_offset_eV": 1.21, "conduction_offset_eV": -2.88, "work_of_separation_J_per_m2": 0.42, "shortest_distance_across_A": 2.58, "interface_dipole_eV": -0.27, "alignment": "straddling (type I), with the lower conduction edge in WS₂ and the higher valence edge in WS₂"}, "standard_errors": {}, "definitions": {"valence_offset_eV": "The film's valence edge less the substrate's.", "conduction_offset_eV": "The film's conduction edge less the substrate's.", "work_of_separation_J_per_m2": "The energy to part the interface into two relaxed slabs, with the film still strained.", "shortest_distance_across_A": "The shortest distance between an atom of the substrate and one of the film.", "interface_dipole_eV": "How far joining raises the film's levels against the substrate's, from where a common vacuum level puts them."}, "search": ["the learned potential PET-MAD, with D3's dispersion, relaxed 32 placings, and has a work of separation of 0.51 J/m² for this one", "SrAl₄O₇ ends, before relaxing and in one cell of its face, in AlO, O₂ at 0.5 Å, Sr at 0.8 Å, AlO at 1.3 Å", "WS₂ ends, before relaxing and in one cell of its face, in S, W at 1.6 Å"], "other_endings": [], "bonding": "shortest distance across 2.58 Å (S–Al, the film's atom first); contacts within 1.17 times their covalent radii and 0.7 Å of both atoms' shortest: S–Al 1.2 per nm² at 2.58 Å, S–Sr 2.3 per nm² at 3.23–3.36 Å", "structure": {"cell_A": [[3.733, 7.704, 0.0], [-7.335, 7.704, 0.0], [0.0, 0.0, 60.48]], "symbols": "O Al O O Sr O Al Al O O Al O O Al O O Al Al O Sr O O Al O O Al O O Sr O Al Al O O Al O O Al O O Al Al O Sr O O Al O O Al O O Sr O Al Al O O Al O O Al O O Al Al O Sr O O Al O O Al O O Sr O Al Al O O Al O O Al O O Al Al O Sr O O Al O O Al O O Sr O Al Al O O Al O O Al O O Al Al O Sr O O Al O O Al O O Sr O Al Al O O Al O O Al O O Al Al O Sr O O Al O S W S S W S S W S S W S S W S S W S S W S S W S S W S S W S S W S S W S S W S S W S S W S S W S S W S S W S S W S S W S S W S S W S S W S S W S S W S S W S S W S S W S S W S S W S S W S S W S S W S S W S S W S S W S S W S S W S S W S S W S", "substrate_atoms": 144, "positions_from_the_learned_potential_A": [[-4.32, 13.74, 7.8], [-1.08, 5.31, 8.25], [-4.93, 9.68, 8.32], [0.19, 6.39, 8.45], [-6.88, 8.52, 8.57], [-2.83, 11.54, 9.13], [1.8, 6.12, 9.07], [-4.47, 10.73, 9.55], [1.73, 4.46, 9.81], [2.42, 7.38, 10.08], [0.19, 3.79, 10.48], [0.52, 2.11, 10.75], [-4.03, 10.1, 11.13], [-3.67, 8.4, 11.36], [-0.35, 4.8, 11.75], [-5.25, 7.73, 11.91], [-6.43, 9.02, 12.25], [0.19, 6.13, 12.71], [-2.49, 8.3, 12.72], [-4.02, 11.57, 13.19], [1.76, 5.87, 13.42], [-5.89, 9.94, 13.6], [2.96, 7.03, 13.98], [-1.0, 6.28, 13.99], [-0.67, 3.46, 15.16], [0.91, 2.7, 15.17], [2.42, 7.5, 15.55], [-5.24, 11.57, 15.73], [0.55, 5.87, 15.97], [-6.52, 9.14, 16.43], [-3.66, 11.32, 16.44], [-2.58, 8.42, 16.91], [-3.75, 9.73, 17.25], [-3.12, 12.67, 17.39], [-5.34, 9.05, 17.78], [0.55, 7.37, 18.05], [3.32, 7.64, 18.42], [-3.66, 13.66, 18.68], [-5.89, 10.04, 19.08], [2.08, 5.28, 19.21], [0.91, 6.58, 19.56], [-5.34, 11.39, 20.02], [-0.68, 5.87, 20.03], [-2.22, 9.14, 20.5], [-3.77, 11.14, 20.73], [1.45, 7.5, 20.91], [-0.78, 4.6, 21.29], [0.8, 3.84, 21.3], [-6.2, 8.73, 22.47], [-4.63, 7.97, 22.48], [-3.12, 12.77, 22.86], [-3.43, 9.14, 23.04], [-4.99, 11.14, 23.28], [0.84, 6.68, 23.72], [-0.06, 1.18, 23.77], [-0.75, 5.98, 24.21], [-3.75, 14.99, 24.55], [0.48, 2.51, 24.73], [2.0, 6.6, 25.11], [2.35, 4.91, 25.37], [-0.37, 5.2, 25.72], [-0.05, 3.52, 26.03], [1.43, 7.64, 26.35], [-3.44, 10.58, 26.62], [-4.59, 11.96, 26.97], [-3.52, 8.91, 27.32], [1.13, 3.45, 27.42], [-0.42, 6.65, 27.83], [-0.17, 0.94, 28.01], [-4.08, 13.01, 28.19], [-6.25, 9.72, 28.42], [-4.78, 8.89, 28.52], [-2.52, 6.04, 7.8], [-2.88, 13.02, 8.25], [0.61, 9.68, 8.32], [-5.34, 6.39, 8.45], [-1.35, 8.52, 8.57], [-1.03, 3.84, 9.13], [-3.74, 6.12, 9.07], [-2.67, 3.03, 9.55], [-3.8, 4.46, 9.81], [-3.11, 7.38, 10.08], [-1.61, 11.49, 10.48], [-1.28, 9.82, 10.75], [-2.23, 2.39, 11.13], [1.87, 8.4, 11.36], [-2.15, 12.51, 11.75], [0.28, 7.73, 11.91], [-0.9, 9.02, 12.25], [-5.34, 6.13, 12.71], [3.05, 8.3, 12.72], [-2.22, 3.87, 13.19], [-3.77, 5.87, 13.42], [-0.35, 9.94, 13.6], [-2.58, 7.03, 13.98], [-2.8, 13.98, 13.99], [-2.47, 11.16, 15.16], [-0.89, 10.41, 15.17], [-3.12, 7.5, 15.55], [-3.43, 3.87, 15.73], [-4.99, 5.87, 15.97], [-0.99, 9.14, 16.43], [-1.86, 3.62, 16.44], [2.96, 8.42, 16.91], [1.78, 9.73, 17.25], [-1.32, 4.96, 17.39], [0.19, 9.05, 17.78], [-4.99, 7.37, 18.05], [-2.22, 7.64, 18.42], [-1.86, 5.96, 18.68], [-0.35, 10.04, 19.08], [-3.45, 5.28, 19.21], [-4.63, 6.58, 19.56], [0.19, 11.39, 20.02], [-2.48, 13.57, 20.03], [-0.42, 1.43, 20.5], [-1.97, 3.44, 20.73], [-4.09, 7.5, 20.91], [-2.58, 12.3, 21.29], [-1.0, 11.55, 21.3], [-0.67, 8.73, 22.47], [0.91, 7.97, 22.48], [-1.32, 5.07, 22.86], [2.1, 9.14, 23.04], [-3.18, 3.44, 23.28], [-4.7, 6.68, 23.71], [-1.86, 8.88, 23.76], [-2.56, 13.7, 24.2], [-1.93, 7.28, 24.54], [-1.33, 10.22, 24.72], [-3.52, 6.59, 25.06], [-3.16, 4.91, 25.3], [-2.18, 12.91, 25.68], [-1.88, 11.23, 25.99], [-4.07, 7.63, 26.3], [-1.63, 2.88, 26.62], [-2.78, 4.28, 26.9], [1.98, 8.94, 27.35], [-0.68, 11.22, 27.35], [-5.93, 6.6, 27.76], [-1.94, 8.72, 28.04], [-2.31, 5.36, 28.12], [-0.73, 9.86, 28.43], [0.73, 9.03, 28.56], [-4.34, 4.9, 52.68], [-2.33, 12.08, 51.11], [-4.34, 4.91, 49.54], [-2.31, 12.08, 46.48], [-4.32, 4.9, 44.91], [-2.31, 12.08, 43.33], [-4.32, 4.89, 40.19], [-2.31, 12.07, 38.62], [-4.32, 4.89, 37.05], [-1.1, 10.87, 34.01], [-3.09, 3.69, 32.46], [-1.07, 10.81, 30.86], [0.12, 9.53, 52.68], [-1.61, 9.0, 51.11], [0.12, 9.53, 49.54], [-1.59, 8.99, 46.48], [0.13, 9.52, 44.91], [-1.59, 8.99, 43.33], [0.14, 9.51, 40.19], [-1.59, 8.98, 38.62], [0.14, 9.51, 37.05], [-0.36, 7.78, 34.05], [1.37, 8.32, 32.47], [-0.37, 7.75, 30.94], [-2.11, 7.22, 52.68], [-3.83, 6.69, 51.11], [-2.11, 7.22, 49.54], [-3.82, 6.68, 46.48], [-2.09, 7.21, 44.91], [-3.82, 6.68, 43.33], [-2.09, 7.2, 40.19], [-3.81, 6.67, 38.62], [-2.09, 7.2, 37.05], [-2.61, 5.46, 34.05], [-0.88, 5.99, 32.5], [-2.59, 5.48, 30.9], [-0.67, 1.05, 52.68], [1.34, 8.23, 51.11], [-0.67, 1.06, 49.54], [1.36, 8.22, 46.48], [-0.65, 1.05, 44.91], [1.36, 8.22, 43.33], [-0.65, 1.04, 40.19], [1.36, 8.21, 38.62], [-0.65, 1.04, 37.05], [2.6, 7.01, 34.02], [-6.77, 7.55, 32.43], [2.57, 7.02, 30.87], [0.84, 6.45, 52.68], [-0.89, 5.92, 51.11], [0.84, 6.45, 49.54], [-0.87, 5.91, 46.48], [0.86, 6.44, 44.91], [-0.87, 5.91, 43.33], [0.86, 6.43, 40.19], [-0.87, 5.9, 38.62], [0.86, 6.43, 37.05], [0.38, 4.71, 34.05], [2.09, 5.23, 32.45], [0.34, 4.71, 30.9], [-1.39, 4.13, 52.68], [-3.11, 3.61, 51.11], [-1.39, 4.14, 49.54], [-3.1, 3.6, 46.48], [-1.37, 4.13, 44.91], [-3.1, 3.6, 43.33], [-1.37, 4.12, 40.19], [-3.09, 3.59, 38.62], [-1.37, 4.12, 37.05], [-1.89, 2.39, 34.05], [-0.16, 2.94, 32.5], [-1.84, 2.4, 30.91], [-3.55, 13.38, 52.68], [2.06, 5.15, 51.11], [-3.55, 13.38, 49.54], [2.08, 5.14, 46.48], [-3.53, 13.38, 44.91], [2.08, 5.14, 43.33], [-3.53, 13.36, 40.19], [2.08, 5.13, 38.62], [-3.53, 13.37, 37.05], [-4.02, 11.64, 34.01], [-2.32, 12.15, 32.41], [-4.05, 11.63, 30.85], [1.56, 3.36, 52.68], [-0.16, 2.84, 51.11], [1.56, 3.37, 49.54], [-0.15, 2.83, 46.48], [1.58, 3.36, 44.91], [-0.15, 2.83, 43.33], [1.58, 3.35, 40.19], [-0.15, 2.82, 38.62], [1.58, 3.35, 37.05], [-6.26, 9.31, 34.03], [-4.52, 9.86, 32.46], [-6.28, 9.39, 30.92], [-2.83, 10.3, 52.68], [-4.55, 9.77, 51.11], [-2.83, 10.3, 49.54], [-4.54, 9.76, 46.48], [-2.81, 10.29, 44.91], [-4.54, 9.76, 43.33], [-2.81, 10.28, 40.19], [-4.53, 9.75, 38.62], [-2.81, 10.28, 37.05], [-3.32, 8.55, 34.04], [-1.59, 9.07, 32.47], [-3.3, 8.55, 30.91], [-5.06, 7.99, 52.68], [-6.78, 7.46, 51.11], [-5.06, 7.99, 49.54], [-6.76, 7.45, 46.48], [-5.04, 7.98, 44.91], [-6.76, 7.45, 43.33], [-5.04, 7.97, 40.19], [-6.76, 7.44, 38.62], [-5.04, 7.97, 37.05], [-5.56, 6.23, 33.99], [-3.81, 6.77, 32.47], [-5.53, 6.25, 30.88]], "relaxed_positions_A": [[-4.32, 13.74, 7.8], [-1.08, 5.31, 8.25], [-4.93, 9.68, 8.32], [0.19, 6.39, 8.45], [-6.88, 8.52, 8.57], [-2.83, 11.54, 9.13], [1.8, 6.12, 9.07], [-4.47, 10.73, 9.55], [1.73, 4.46, 9.81], [2.42, 7.38, 10.08], [0.19, 3.79, 10.48], [0.52, 2.11, 10.75], [-4.03, 10.1, 11.13], [-3.67, 8.4, 11.36], [-0.35, 4.8, 11.75], [-5.25, 7.73, 11.91], [-6.43, 9.02, 12.25], [0.19, 6.13, 12.71], [-2.49, 8.3, 12.72], [-4.02, 11.57, 13.19], [1.76, 5.87, 13.42], [-5.89, 9.94, 13.6], [2.96, 7.03, 13.98], [-1.0, 6.28, 13.99], [-0.67, 3.46, 15.16], [0.91, 2.7, 15.17], [2.42, 7.5, 15.55], [-5.24, 11.57, 15.73], [0.55, 5.87, 15.97], [-6.52, 9.14, 16.43], [-3.66, 11.32, 16.44], [-2.58, 8.42, 16.91], [-3.75, 9.73, 17.25], [-3.12, 12.67, 17.39], [-5.34, 9.05, 17.78], [0.55, 7.37, 18.05], [3.32, 7.64, 18.42], [-3.66, 13.66, 18.68], [-5.89, 10.04, 19.08], [2.08, 5.28, 19.21], [0.91, 6.58, 19.56], [-5.34, 11.39, 20.02], [-0.68, 5.87, 20.03], [-2.22, 9.14, 20.5], [-3.77, 11.14, 20.73], [1.45, 7.5, 20.91], [-0.78, 4.6, 21.29], [0.8, 3.84, 21.3], [-6.2, 8.73, 22.47], [-4.63, 7.97, 22.48], [-3.12, 12.77, 22.86], [-3.43, 9.14, 23.04], [-4.99, 11.14, 23.28], [0.84, 6.69, 23.73], [-0.06, 1.18, 23.76], [-0.75, 5.98, 24.2], [-3.74, 14.99, 24.56], [0.48, 2.51, 24.73], [2.0, 6.6, 25.1], [2.35, 4.91, 25.38], [-0.38, 5.21, 25.71], [-0.06, 3.53, 26.01], [1.43, 7.63, 26.35], [-3.45, 10.57, 26.6], [-4.59, 11.95, 26.96], [-3.52, 8.92, 27.33], [1.11, 3.46, 27.4], [-0.45, 6.66, 27.78], [-0.18, 0.96, 28.03], [-4.05, 12.96, 28.21], [-6.25, 9.73, 28.38], [-4.78, 8.92, 28.53], [-2.52, 6.04, 7.8], [-2.88, 13.02, 8.25], [0.61, 9.68, 8.32], [-5.34, 6.39, 8.45], [-1.35, 8.52, 8.57], [-1.03, 3.84, 9.13], [-3.74, 6.12, 9.07], [-2.67, 3.03, 9.55], [-3.8, 4.46, 9.81], [-3.11, 7.38, 10.08], [-1.61, 11.49, 10.48], [-1.28, 9.82, 10.75], [-2.23, 2.39, 11.13], [1.87, 8.4, 11.36], [-2.15, 12.51, 11.75], [0.28, 7.73, 11.91], [-0.9, 9.02, 12.25], [-5.34, 6.13, 12.71], [3.05, 8.3, 12.72], [-2.22, 3.87, 13.19], [-3.77, 5.87, 13.42], [-0.35, 9.94, 13.6], [-2.58, 7.03, 13.98], [-2.8, 13.98, 13.99], [-2.47, 11.16, 15.16], [-0.89, 10.41, 15.17], [-3.12, 7.5, 15.55], [-3.43, 3.87, 15.73], [-4.99, 5.87, 15.97], [-0.99, 9.14, 16.43], [-1.86, 3.62, 16.44], [2.96, 8.42, 16.91], [1.78, 9.73, 17.25], [-1.32, 4.96, 17.39], [0.19, 9.05, 17.78], [-4.99, 7.37, 18.05], [-2.22, 7.64, 18.42], [-1.86, 5.96, 18.68], [-0.35, 10.04, 19.08], [-3.45, 5.28, 19.21], [-4.63, 6.58, 19.56], [0.19, 11.39, 20.02], [-2.48, 13.57, 20.03], [-0.42, 1.43, 20.5], [-1.97, 3.44, 20.73], [-4.09, 7.5, 20.91], [-2.58, 12.3, 21.29], [-1.0, 11.55, 21.3], [-0.67, 8.73, 22.47], [0.91, 7.97, 22.48], [-1.32, 5.07, 22.86], [2.1, 9.14, 23.04], [-3.18, 3.44, 23.28], [-4.7, 6.69, 23.71], [-1.86, 8.88, 23.75], [-2.56, 13.7, 24.19], [-1.93, 7.28, 24.55], [-1.33, 10.21, 24.72], [-3.51, 6.59, 25.06], [-3.17, 4.91, 25.32], [-2.19, 12.91, 25.68], [-1.89, 11.24, 25.98], [-4.06, 7.62, 26.32], [-1.64, 2.87, 26.6], [-2.78, 4.27, 26.9], [1.98, 8.94, 27.35], [-0.69, 11.23, 27.35], [-5.97, 6.62, 27.72], [-1.95, 8.73, 28.06], [-2.26, 5.29, 28.15], [-0.74, 9.86, 28.4], [0.73, 9.04, 28.57], [-4.34, 4.85, 52.9], [-2.33, 12.03, 51.32], [-4.34, 4.86, 49.75], [-2.31, 12.03, 46.69], [-4.32, 4.85, 45.12], [-2.31, 12.03, 43.55], [-4.32, 4.84, 40.41], [-2.31, 12.02, 38.84], [-4.32, 4.84, 37.27], [-1.11, 10.87, 34.03], [-3.1, 3.69, 32.48], [-1.08, 10.81, 30.87], [0.12, 9.48, 52.9], [-1.61, 8.95, 51.32], [0.12, 9.48, 49.75], [-1.59, 8.94, 46.69], [0.13, 9.47, 45.12], [-1.59, 8.94, 43.55], [0.14, 9.46, 40.41], [-1.59, 8.93, 38.84], [0.14, 9.46, 37.27], [-0.37, 7.78, 34.08], [1.36, 8.31, 32.49], [-0.38, 7.74, 30.95], [-2.11, 7.17, 52.9], [-3.83, 6.64, 51.32], [-2.11, 7.17, 49.75], [-3.82, 6.63, 46.69], [-2.09, 7.16, 45.12], [-3.82, 6.63, 43.55], [-2.09, 7.15, 40.41], [-3.82, 6.62, 38.84], [-2.09, 7.15, 37.27], [-2.62, 5.46, 34.08], [-0.89, 5.99, 32.52], [-2.6, 5.47, 30.92], [-0.67, 1.0, 52.9], [1.34, 8.18, 51.32], [-0.67, 1.01, 49.75], [1.35, 8.17, 46.69], [-0.65, 1.0, 45.12], [1.35, 8.17, 43.55], [-0.65, 0.99, 40.41], [1.36, 8.16, 38.84], [-0.65, 0.99, 37.27], [2.58, 7.01, 34.05], [-6.79, 7.54, 32.46], [2.55, 7.01, 30.89], [0.84, 6.4, 52.9], [-0.89, 5.87, 51.32], [0.84, 6.4, 49.75], [-0.87, 5.86, 46.69], [0.85, 6.39, 45.12], [-0.87, 5.86, 43.55], [0.86, 6.38, 40.41], [-0.87, 5.85, 38.84], [0.86, 6.38, 37.27], [0.37, 4.71, 34.08], [2.08, 5.23, 32.47], [0.33, 4.7, 30.92], [-1.39, 4.08, 52.9], [-3.11, 3.56, 51.32], [-1.39, 4.09, 49.75], [-3.1, 3.55, 46.69], [-1.37, 4.08, 45.12], [-3.1, 3.55, 43.55], [-1.37, 4.07, 40.41], [-3.1, 3.54, 38.84], [-1.37, 4.07, 37.27], [-1.9, 2.39, 34.08], [-0.17, 2.94, 32.53], [-1.85, 2.4, 30.93], [-3.55, 13.33, 52.9], [2.06, 5.1, 51.32], [-3.55, 13.33, 49.75], [2.08, 5.09, 46.69], [-3.53, 13.33, 45.12], [2.08, 5.09, 43.55], [-3.53, 13.31, 40.41], [2.08, 5.08, 38.84], [-3.53, 13.32, 37.27], [-4.03, 11.64, 34.05], [-2.33, 12.15, 32.44], [-4.06, 11.63, 30.88], [1.56, 3.31, 52.9], [-0.17, 2.79, 51.32], [1.56, 3.32, 49.75], [-0.15, 2.78, 46.69], [1.57, 3.31, 45.12], [-0.15, 2.78, 43.55], [1.58, 3.3, 40.41], [-0.15, 2.77, 38.84], [1.58, 3.3, 37.27], [-6.27, 9.31, 34.05], [-4.53, 9.86, 32.49], [-6.28, 9.38, 30.94], [-2.83, 10.25, 52.9], [-4.55, 9.72, 51.32], [-2.83, 10.25, 49.75], [-4.54, 9.72, 46.69], [-2.81, 10.24, 45.12], [-4.54, 9.71, 43.55], [-2.81, 10.23, 40.41], [-4.54, 9.7, 38.84], [-2.81, 10.23, 37.27], [-3.33, 8.55, 34.08], [-1.61, 9.06, 32.5], [-3.32, 8.54, 30.93], [-5.06, 7.94, 52.9], [-6.78, 7.41, 51.32], [-5.06, 7.94, 49.75], [-6.77, 7.4, 46.69], [-5.04, 7.93, 45.12], [-6.77, 7.4, 43.55], [-5.04, 7.92, 40.41], [-6.76, 7.39, 38.84], [-5.04, 7.92, 37.27], [-5.57, 6.22, 34.02], [-3.82, 6.77, 32.5], [-5.53, 6.24, 30.9]], "largest_force_eV_per_A": 0.053}, "notes_on_the_results": {"warnings": ["The joined cell has rearranged, moving an atom of S in WS₂ by 1.7 Å, and another search could end elsewhere.", "Alone, the slab of WS₂ has rearranged, moving an atom of S by 1.7 Å, much as in the joined cell. Its bare levels are that slab's, and the work is measured against it."]}, "run_times": ["structure search with the learned potential PET-MAD and D3 (264 atoms): 685 s on 16 vCPUs (AMD EPYC).", "r²SCAN+rVV10 potentials and edges of a bulk crystal in our DFT code, 2 runs (6 to 24 atoms): 6 to 7 s each on 16 vCPUs (AMD EPYC).", "HSE06 band edges of a bulk crystal in our DFT code, 2 runs (6 to 24 atoms): 10 to 15 s each on 16 vCPUs (AMD EPYC).", "r²SCAN+rVV10 relaxation of a slab in our DFT code, 3 runs (120 to 264 atoms): 119 to 1,421 s each on 16 vCPUs (AMD EPYC, Intel Xeon).", "r²SCAN+rVV10 single point of a slab in our DFT code, 3 runs (120 to 264 atoms): 149 to 441 s each on 16 vCPUs (AMD EPYC, Intel Xeon)."]}